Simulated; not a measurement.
{"property": "local vibrational modes of a defect", "host": "4H-SiC", "formula": "SiC", "defect": "vanadium (V, which isn't a vacancy) on a site of Si paired with an interstitial H", "symbol": "V_Si–H_i", "charge": "-1", "space_group_of_the_host": "P6_3mc", "series": ["Local modes of an interstitial H paired with another defect, in 4H-SiC", "Local modes of V_Si–H_i in 4H-SiC, by charge", "Local modes of V_Si–H_i(-1) across hosts"], "method": "Every value is calculated by DFT, and not measured, in the plane-wave PAW program VASP 6.6.1, and is in the meta-GGA r²SCAN unless it's under another method's name. The cell has 96 sites, on the lattice of r²SCAN in our DFT code, with one mean-value k-point, a cutoff of 500 eV and the PAW files C_GW_new, H_GW, Si and V_sv_GW. Its charge has a uniform background, and its forces no correction for that. Each run began with a rough one in PBEsol, from neutral atoms, whose mismatch in charge can set off a BRMIX warning there. The form and spin that it starts from were the lowest at this charge in HSE06, in a search of many sites, shapes and spins in our DFT code, on an earlier build, in which this charge is stable for some Fermi levels. That leaves out states whose carrier spreads into the host's bands. Such a search misses a lower form in about 4% of cases. r²SCAN relaxed that start, and moved the light atom (H#1) by ±0.02 Å along three axes. The other force constants began as the perfect supercell's in r²SCAN, with guessed springs for new bonds. Those that a local mode needs were then calculated, by further moves along it, until at least 95% of it lay along calculated moves. That analysis is by our own code. To compare methods, the screened hybrid HSE06 and the GGAs PBEsol and RPBE were each set to relax the defect in that cell, and to move it there along the highest of those modes, up to three (only the highest of a degenerate set), allowing for a small change in their shape. All keep that one lattice. Each method's own would change its values. There is no dispersion term, spin–orbit coupling, temperature or zero-point expansion of the lattice.", "lab_check": "For modes of H, r²SCAN passed a check against 43 measured lines, mostly stretches, in Si, Ge, III–V and II–VI compounds and oxides. Taking the anharmonic fundamental where one is given, it was 3.3% off on average and 12% at worst, and its changes between defects in one host were 15% off, with the right sign in all 61 that were over 3%. Ten of those stretches have only a harmonic value, which was 5% too high on average. With the same anharmonic shifts, HSE06 was about 4% off (mostly too high), PBEsol 6% (mostly too low) and RPBE 3%. Over both H and heavier atoms, 45 isotope shifts were 4.6% off. Most of the measured lines were read in abstracts, reviews and tables, and no mode in a gap of the host's bands was among them.", "known_error": "In 95 defects in oxides, nitrides and other crystals with wide gaps, a cell of about twice this size changed local modes by 0.5% on average and 2.6% at most, but for one that relaxed otherwise. A 2×2×2 k-mesh changed those of about 120 defects by 0.2% on average and 3% at most. Harder PAW files at 950 eV changed 115 defects' modes by 0.5% on average and 7% at most. Moving every atom changed three defects' by at most 0.2%. A mode near a band's edge can count as local in one cell and not in another, and one can be missed if it's weakly localised, above all in a gap, or if it lies mostly on a displaced neighbour. Under 1,000 cm⁻¹ HSE06's values, which come from its forces, are now and then rough. ", "definitions": "A local mode here lies outside the perfect crystal's phonon bands (over 1% above their top, or in a gap and 2.5% clear of them), and has at least 30% of its kinetic energy on the light atoms and their neighbours. The defect's other atoms may have modes of their own, which are given apart, and only where they were calculated and lie over 2% above the bands. The point group is that of the atoms within about 3 Å of the defect, to 0.05 Å. Modes that it makes degenerate are given as one, at their mean, since the cell's shape and its k-points can split them, and can lower the point group too. Wavenumbers are harmonic unless they're called anharmonic, and are for each element's commonest isotope. Whether a mode shows in infrared absorption or Raman scattering isn't calculated. A light atom's force constants and own wavenumbers are with every other atom held, along its three principal axes, and aren't lines of a spectrum. Its quartiles are those of the wavenumbers among which its kinetic energy along that axis is shared once all atoms move. Inside the host's bands these are rough, since they rest mostly on the perfect crystal's force constants, and are no sharp lines. A small v is a vacancy.", "structure_in_r²SCAN": {"shape": "One V lies on a 4-fold site of Si, with 1 H at 1.67 Å and 4 C at 1.96 to 2.07 Å. One H lies between the sites, with 1 V at 1.67 Å and 3 Si at 1.84 to 1.92 Å. Those two atoms are 1.67 Å apart.", "point_group": "within 0.15 Å of C3v", "atoms_Å": {"H#1": "0.000 0.000 0.000", "V#2": "0.001 -0.002 1.670", "Si#3": "-0.004 -1.697 -0.715", "Si#4": "1.514 0.910 -0.725", "Si#5": "-1.523 0.910 -0.723"}, "largest_force_left_eV/Å": 0.005}, "electrons_in_r²SCAN": {"net_spin_μB": 1, "moments_in_the_atoms'_spheres_μB": {"V#2": 0.87}, "least_gap_within_one_spin_at_the_k_point_eV": 0.74, "energies_of_other_net_spins_above_it_unrelaxed_eV": {"3 μB": 1.56}}, "top_of_the_host's_phonon_bands_in_r²SCAN": "956 cm⁻¹, from the force constants of a perfect cell of 160 sites. Those lack the long-range field of the longest longitudinal optical waves, which may lie higher, or in a gap. Without that field a gap among the optical bands can also close, and a mode in it then isn't listed.", "local_modes": [{"r²SCAN_wavenumber_cm⁻¹": 1780, "degeneracy": 1, "lies": "86% above the host's phonon bands", "motion": "It mainly stretches V#2–H#1.", "shares_of_its_kinetic_energy": {"H#1": 0.98}, "moves_for_a_longest_of_1": {"H#1": "0.01 -0.04 -1.00"}, "changes_of_bonds_with_those_moves": {"H#1–V#2": 1.01, "H#1–Si#3": -0.42, "H#1–Si#4": -0.37, "H#1–Si#5": -0.35}, "direction_of_H#1's_move": "2° from the c axis", "isotopes_in_r²SCAN": [{"change": "D in place of H at H#1", "wavenumber_cm⁻¹": 1275, "shift_cm⁻¹": -504.6, "ratio_of_H's_to_D's": 1.396}], "by_method_cm⁻¹": {"r²SCAN": 1780, "HSE06": 1808, "PBEsol": 1724, "RPBE": 1725}, "methods'_range_as_%_of_their_mean": 4.7}, {"r²SCAN_wavenumber_cm⁻¹": 1250, "degeneracy": 1, "lies": "31% above the host's phonon bands", "shares_of_its_kinetic_energy": {"H#1": 0.92}, "moves_for_a_longest_of_1": {"H#1": "-0.01 1.00 -0.04"}, "changes_of_bonds_with_those_moves": {"H#1–Si#3": 0.91, "H#1–Si#4": -0.48, "H#1–Si#5": -0.5}, "direction_of_H#1's_move": "88° from the c axis", "isotopes_in_r²SCAN": [{"change": "D in place of H at H#1", "no_value": "It then mixes with other modes, or no longer counts as local."}], "by_method_cm⁻¹": {"r²SCAN": 1250, "HSE06": 1248, "PBEsol": 1221, "RPBE": 1232}, "methods'_range_as_%_of_their_mean": 2.3}, {"r²SCAN_wavenumber_cm⁻¹": 1216, "degeneracy": 1, "lies": "27% above the host's phonon bands", "shares_of_its_kinetic_energy": {"H#1": 0.91}, "moves_for_a_longest_of_1": {"H#1": "-1.00 -0.01 -0.01"}, "changes_of_bonds_with_those_moves": {"H#1–Si#4": 0.79, "H#1–Si#5": -0.79}, "direction_of_H#1's_move": "90° from the c axis", "isotopes_in_r²SCAN": [{"change": "D in place of H at H#1", "no_value": "It then mixes with other modes, or no longer counts as local."}], "by_method_cm⁻¹": {"r²SCAN": 1216, "HSE06": 1212, "PBEsol": 1176, "RPBE": 1190}, "methods'_range_as_%_of_their_mean": 3.3}], "light_atoms_in_r²SCAN": [{"atom": "H#1", "neighbours_Å": {"V#2": 1.67, "Si#3": 1.841, "Si#4": 1.909, "Si#5": 1.916}, "principal_axes": [{"axis": "-0.01 0.04 1.00", "force_constant_eV/Å²": 11.5, "own_wavenumber_cm⁻¹": 1762, "quartiles_cm⁻¹": [1780, 1780, 1780]}, {"axis": "-0.02 1.00 -0.04", "force_constant_eV/Å²": 5.47, "own_wavenumber_cm⁻¹": 1215, "quartiles_cm⁻¹": [1250, 1250, 1250]}, {"axis": "1.00 0.02 0.01", "force_constant_eV/Å²": 5.16, "own_wavenumber_cm⁻¹": 1180, "quartiles_cm⁻¹": [1220, 1220, 1220]}], "harmonic_zero_point_energy_saved_by_D_meV": 75}], "bonds_by_method_Å": {"H#1–V#2": {"r²SCAN": 1.67, "HSE06": 1.659, "PBEsol": 1.68, "RPBE": 1.684}}, "host_crystal": {"primitive_cell_Å": ["3.0779 0.0000 0.0000", "-1.5390 2.6655 0.0000", "0.0000 0.0000 10.0772"], "supercell_matrices": {"96 sites": [[4, 2, 0], [-2, 2, 0], [1, 2, 1]]}}, "run_times": ["r²SCAN relaxation, force constants and local modes, in VASP, in the small cell (97 atoms): 3,691 s on 16 vCPUs (AMD EPYC).", "another method's or cell's relaxation and displacements, in VASP, with no result as it passed its time limit: 43,204 s on 32 vCPUs (AMD EPYC).", "HSE06 relaxation and displacements, in VASP, in the small cell, begun again by direct minimisation as density mixing had failed (97 atoms): 27,741 s on 60 vCPUs (AMD EPYC).", "PBEsol relaxation and displacements, in VASP, in the small cell (97 atoms): 1,248 s on 16 vCPUs (AMD EPYC).", "RPBE relaxation and displacements, in VASP, in the small cell (97 atoms): 1,279 s on 16 vCPUs (AMD EPYC).", "r²SCAN single point at another spin, in VASP, in the small cell (97 atoms): 162 s on 16 vCPUs (AMD EPYC)."]}